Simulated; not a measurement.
{"formula": "BaNi6B4", "space_group": "P-3m1", "property": "orbital make-up of the electronic states", "method": {"name": "r²SCAN, with Löwdin's projections of the states", "program": "our DFT code", "known_error": "In our tests on 61 crystals, our DFT code and VASP agreed within 0.05 eV on a centre and 1 point on a share nine times in ten, but another choice of orbitals often changes a share by 10 to 60% of itself, and typically moves a centre by 0.1 eV, or by 0.3 for an early metal's d and 0.7 for a metal's p."}, "notes": ["Our DFT code projects the states on free atoms' orbitals, made orthogonal by Löwdin's method, and our own script averages over energy, so counts and shares are approximate.", "A shell's centre is the mean energy of the middle 80% of its filled states, over all its element's atoms, and its marks are the means around their 10% and 90% points. Its count includes its share of the bonds, so a formally empty shell has one too.", "Energies are from the Fermi level, and states are counted down to −12 eV, or −17 for Ba 5p and B 2p. A shell may have gaps between its marks, so its centre is a mean and needn't be a level. Weight in a distant band can pull a mark far out, and the centre too.", "Densities of states are of both spins, and are converged to about 5%, except beside narrow peaks and in dips. Those at the Fermi level are averaged over about 0.1 eV, so beside a steep edge they take in its tail.", "The rest of the states lies in shells that aren't named, such as most elements' outer s, or in no orbital, as between the atoms. Most metals' empty p shells aren't projected on, so their neighbours' counts and shares take in part of that weight.", "The empty d shell of Ba is projected on for the shares, and not for the counts.", "The d shell of Ba is wide enough to take in part of the neighbours' states, so its weight at the Fermi level can be too high.", "These states are calculated without spin–orbit coupling, which would split Ba 5p."], "structure": {"cell": {"a": 5.73, "c": 4.761}, "sites": [["Ba", "1a", 0, 0, 0], ["Ni", "6i", 0.4767, 0.5233, 0.2536], ["B", "2d", "1/3", "2/3", 0.5708], ["B", "2d", "1/3", "2/3", 0.932]], "relaxed_in": "r²SCAN", "starting_structure": "a guess, made by putting other elements into another crystal's structure, and relaxing or resizing it with learned potentials"}, "values": {"filled_shells": {"Ba 5p": {"electrons_per_atom": 6.0, "centre_eV": -12.99, "lower_mark_eV": -13.2, "upper_mark_eV": -11.2}, "Ni 3d": {"electrons_per_atom": 8.8, "centre_eV": -1.87, "lower_mark_eV": -4.0, "upper_mark_eV": -0.6}, "B 2p": {"electrons_per_atom": 2.9, "centre_eV": -4.09, "lower_mark_eV": -7.8, "upper_mark_eV": -1.0}}, "states_at_the_fermi_level_per_eV_per_atom": 0.51, "mean_states_per_eV_per_atom_in_ranges_from_the_fermi_level": {"−1.5 to 0 eV": 1.49, "−0.3 to 0 eV": 0.96, "0 to 0.3 eV": 0.35, "0 to 1.5 eV": 0.29}, "shares_at_the_fermi_level_percent": {"Ni 3d": 66, "B 2p": 24, "Ba 5d": 2, "the rest": 8}, "states_at_the_fermi_level_per_eV_per_atom_of_its_element": {"Ba 5d": 0.13, "Ni 3d": 0.62, "B 2p": 0.33}}, "ground_state": {"method": "r²SCAN", "program": "our DFT code", "energy_above_hull_meV_per_atom": 59, "magnetic_order": "none"}, "notes_on_the_results": {"notes": ["Within 1.5 eV of the Fermi level the density of states, per eV and atom and averaged over about 0.1 eV, is highest (2.22) at the lower end of that range. Within 1.5 eV of the Fermi level it is lowest (0.20) at +0.40 eV."]}, "run_times": {"this_property": ["Our DFT code, r²SCAN single point with density of states, 2 runs (11 atoms, 392 k-points, 2,366-point k-mesh for the density of states): 17 to 20 s each on 16 vCPUs (AMD EPYC).", "Of these, the runs added for the analysis of the shells (methods run: r²SCAN) used 4.5 vCPU-minutes.", "Of these, the runs added for the analysis of the Fermi level (methods run: r²SCAN) used 5.3 vCPU-minutes.", "A calculation may also rest on runs that weren't added for it."]}}